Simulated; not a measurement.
{"property": "binding of a point defect to a dislocation", "host": "Mo", "host_structure": "bcc", "dislocation": "⟨100⟩ edge dislocation", "burgers_vector": "⟨100⟩, 3.13 Å long", "line": "⟨011⟩", "glide_plane": "{011}", "defect": "Re in place of Mo", "series": ["Substitutes for Mo, and its vacancy, at the ⟨100⟩ edge dislocation in Mo, by defect", "Re in place of Mo at the dislocations of Mo, by dislocation", "Substitutional Re at the ⟨100⟩ edge dislocation in bcc elements, by host"], "definition": "The defect's energy in the perfect crystal less that at its best place found at the core, each over the same cell without it, so that a positive value means attraction. The defect is defined by the atoms added and removed, and may take any shape.", "cell": "A periodic cell of 588 atoms, 8.9 Å long along the line, has two straight dislocations of opposite sign. Each lies 20 Å from the nearest other, and the cell was strained to cancel its mean normal stresses across the line, which leaves shear stresses of up to 0.5 GPa. One dislocation takes the defect.", "method": "Plane-wave PAW DFT in our DFT code, at 0 K, with no vibrations or spin–orbit coupling. Every run has a cutoff of 330 eV (the middle of its fade, and below the program's default for many elements) and Gaussian smearing of 0.25 eV. PBEsol relaxed the structures, at its own lattice. The values in r²SCAN and RPBE are single points on those, scaled to each one's own volume. Each supercell's energy follows our DFT code's search for lower electronic states, magnetic ones included. The reference is a perfect supercell of 252 atoms with the same length along the line. Forces are under 0.02 eV/Å, with the atoms over 11 Å across the line from the defect held, on a 1×1×2 k-mesh that is shifted by a quarter step. Half-shifted meshes of 2×2×7 and 3×3×7 in the two cells, run from the same moments with no new search, change PBEsol's binding by -0.03 eV, which is added to each method's value. They also decide between places within 0.08 eV.", "search": "At the core the learned potential PET-MAD made 47 relaxations, from unlike sites and from random leaps. DFT relaxed 4 structures: the lowest of those and some sites picked for their strain or bonding. The perfect crystal was searched likewise, with 1 in DFT.", "known_errors": "This kind of calculation narrowly missed its check against measurements. r²SCAN gave 9 of 13 bindings within a factor of 1.5 (median error 18%), while H in Al, N in Fe, O in Ta and Ag in Al were 36 to 70% too weak. Differences between like cases had 13 of 16 signs right, but a median error of 53%, where 50% was allowed. That covers only the hosts Al, Fe, Ni, Cu, Ag, Ta and W. In a test with embedded-atom potentials, this cell bound a vacancy 3% more strongly in W and 0% more strongly in Fe than a cell over twice as wide. In 5 DFT repeats, a line at least half as long again changed the binding by 0.015 eV (3%) on average. In 11 random cases, a search twice as wide and from another seed changed none by over 0.03 eV (3%). On nine bindings in Al, Cu, Mo and W, eight of them in smaller cells, r²SCAN in VASP differed by 0.012 eV (2%) on average, and by at most 0.035 eV (9%). On 27 in Al, Nb and Ta it differed by 0.029 eV (4%) on average, and most for Fe, whose moments differed too: by 0.12 eV (14%) in Ta, and by 0.23 eV in Nb, where our DFT code found no binding. In 58 tests of r²SCAN, PBEsol and RPBE on small cells, these settings gave forces within 0.5% of those at 600 eV with the default cores.", "binding_energy_eV": {"PBEsol": 0.46, "r²SCAN": 0.5, "RPBE": 0.47}, "agreement": "All find attraction. They span 0.04 eV, or 8% of their mean size.", "by_place": {"about": "PBEsol's binding at each unlike place that it relaxed, on the relaxations' mesh, plus the finer meshes' change of the best place's binding. So the other rows can be 0.1 eV off.", "columns": ["x from the core's middle (Å)", "y", "the clean site's volume (% over the crystal's)", "nearest atoms", "binding (eV)"], "rows": [[0.8, -1.4, -6.2, "11 Mo at 2.51–3.05 Å", 0.46], [-0.6, -1.3, 1.6, "11 Mo at 2.58–3.15 Å", 0.34], [3.9, -14.6, -0.3, "14 Mo at 2.69–3.13 Å", 0.01, "between the dislocations"], [1.5, 1.1, 23.7, "8 Mo at 2.52–3.04 Å", -0.06]]}, "structures_in_PBEsol": {"about": "Of the main states. Atoms are given in Å from the guest, with z along the line, and at the core y normal to {011}. The crystal's nearest neighbours are 2.71 Å apart. A Löwdin charge depends on its basis, and suits only a comparison of the two places.", "clean_core": {"atoms_unlike_the_crystal's_by_common_neighbour_analysis_in_4.43_ang_of_line": {"other": 12}}, "at_the_core": {"ang_from_the_core's_middle": 1.6, "side": "the extra half-plane's (compressed)", "clean_site's_Voronoi_volume_percent_over_the_crystal's": -6.2, "nearest_atoms": "11 Mo at 2.51–3.05 Å", "ang_off_its_site": 0.04, "host_atoms_that_moved_over_0.3_bonds": 0, "Lowdin_charge_e": 0.13, "moment_added_to_the_cell_muB": 0.0, "atoms": ["Re 0.00 0.00 0.00", "Mo 0.61 2.44 0.00", "Mo -1.49 -2.06 0.00", "Mo 1.53 -2.07 0.00", "Mo 1.36 0.22 -2.22", "Mo -1.38 0.27 2.21", "Mo -1.38 0.27 -2.21", "Mo 1.36 0.22 2.22", "Mo -2.75 0.42 0.00", "Mo 2.81 0.33 0.00", "Mo 0.02 -2.10 -2.21", "Mo 0.02 -2.10 2.21"]}, "in_the_perfect_crystal": {"nearest_atoms": "14 Mo at 2.71–3.12 Å", "ang_off_its_site": 0.0, "host_atoms_that_moved_over_0.3_bonds": 0, "Lowdin_charge_e": 0.18, "moment_added_to_the_cell_muB": 0.0, "atoms": ["Re 0.00 0.00 0.00", "Mo 1.56 2.21 0.00", "Mo -1.56 2.21 0.00", "Mo 1.56 -2.21 0.00", "Mo 1.56 0.00 2.21", "Mo -1.56 -2.21 0.00", "Mo 1.56 0.00 -2.21", "Mo -1.56 0.00 2.21", "Mo -1.56 0.00 -2.21", "Mo 0.00 2.21 -2.21", "Mo 0.00 -2.21 2.21", "Mo 3.12 0.00 0.00", "Mo -3.12 0.00 0.00", "Mo 0.00 2.21 2.21", "Mo 0.00 -2.21 -2.21"]}}, "run_times": ["PBEsol relaxation of the host alone in the dipole's cell, with a search for lower electronic states, in our DFT code (588 atoms): 166 s on one H200.", "a search of a defect's sites and shapes, with the learned potential PET-MAD, 2 runs (252 to 588 atoms): 119 to 189 s each on 16 vCPUs (AMD EPYC).", "PBEsol relaxation of the defect in the dipole's cell, with a search for lower electronic states, in our DFT code, 4 runs (588 atoms): 164 to 186 s each on one H100.", "PBEsol single point of the host alone in the dipole's cell, on a finer mesh, in our DFT code (588 atoms): 70 s on one H200.", "PBEsol single point of the defect in the dipole's cell, on a finer mesh, in our DFT code (588 atoms): 77 s on one H100.", "r²SCAN single point of the defect in the dipole's cell, with a search for lower electronic states, in our DFT code (588 atoms): 250 s on one H100.", "r²SCAN single point of the host alone in the dipole's cell, with a search for lower electronic states, in our DFT code (588 atoms): 254 s on one H200.", "RPBE single point of the defect in the dipole's cell, with a search for lower electronic states, in our DFT code (588 atoms): 138 s on one H100.", "RPBE single point of the host alone in the dipole's cell, with a search for lower electronic states, in our DFT code (588 atoms): 136 s on one H200.", "PBEsol relaxation of the host alone in the perfect supercell, with a search for lower electronic states, in our DFT code (252 atoms): 1,207 s on 16 vCPUs (AMD EPYC).", "PBEsol relaxation of the defect in the perfect supercell, with a search for lower electronic states, in our DFT code (252 atoms): 37 s on one H100.", "PBEsol single point of the host alone in the perfect supercell, on a finer mesh, in our DFT code (252 atoms): 23 s on one H200.", "PBEsol single point of the defect in the perfect supercell, on a finer mesh, in our DFT code (252 atoms): 28 s on one H100.", "r²SCAN single point of the defect in the perfect supercell, with a search for lower electronic states, in our DFT code (252 atoms): 53 s on one H100.", "r²SCAN single point of the host alone in the perfect supercell, with a search for lower electronic states, in our DFT code (252 atoms): 2,073 s on 16 vCPUs (AMD EPYC).", "RPBE single point of the defect in the perfect supercell, with a search for lower electronic states, in our DFT code (252 atoms): 31 s on one H100.", "RPBE single point of the host alone in the perfect supercell, with a search for lower electronic states, in our DFT code (252 atoms): 1,298 s on 16 vCPUs (AMD EPYC)."]}